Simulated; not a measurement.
{"material": "Aea2 Si₂CN₄(100) on R-3m AgInO₂(01-12)", "family": "junctions of semiconductors and insulators", "design": {"substrate": "AgInO2", "film": "Si2CN4", "fit": 1}, "method": "One abrupt interface between two stoichiometric slabs in vacuum, at 0 K, with the film strained to the substrate. Indices are on the axes of each space group's standard setting. Each crystal was relaxed beforehand in r²SCAN+rVV10 in VASP. The learned potential PET-MAD ranked its faces and endings, and with D3 chose the arrangement, and but for magnetic metals and some other magnets set the film's thinning and inner displacements and each slab's far face, which DFT holds as they are. r²SCAN+rVV10 in our DFT code (PAW, 480 eV, dipole correction) relaxed up to 6 Å on each side of the interface, and the same atoms of each slab alone, for up to three pairs of endings. The values are those of the pair with the highest work of separation less the cost of its two cuts, which is the potential's less what the bare slabs gain in DFT. Band edges are those of the unstrained bulk crystals in HSE06, plus any spin–orbit shift from r²SCAN in VASP, lined up by the atoms' potentials in each slab's middle, and followed to the interface along any field there.", "check_against_measurements": {"summary": "The valence offsets were compared with published measurements on 103 pairs, whatever face was measured, and the conduction offsets on 40, many of them derived from measured gaps. They were 0.91 and 0.93 eV off (root mean square). Half of the valence offsets were within 0.38 eV, but 19 missed by over 1 eV, and the worst by 3.9 eV. Sorted afterwards, those with a face that is said to be made neutral by a partly filled plane, or with a warning of a field, did no better than predicting no change, and those with a gap of over 6 eV were about 1.2 eV off. The work and the dipole are unchecked. About a fifth of the library was added after this comparison: most of its magnets, ordered alloys and semimetals, every crystal of over 24 atoms, and those with Pr, Nd or a noble gas.", "properties": {"valence offset": {"bar": "missed, with a mean error in a change of 0.92 eV, against a bar of 0.35 and 1.76 for predicting no change", "least_change_taken_as_resolved": "0.95 eV"}, "conduction offset": {"bar": "missed, with a mean error in a change of 0.70 eV, against a bar of 0.35 and 1.42 for predicting no change", "least_change_taken_as_resolved": "0.95 eV"}}}, "known_limit": "Our DFT code often warns that a k-mesh, which is shifted off Γ, lacks the crystal's symmetry. For 107 bulk crystals with that warning, the HSE06 gaps were within 0.1 eV of VASP's. Its effect on the slabs is untested.", "warnings": ["Nothing tests how far the two crystals would react in time, or whether this interface could be grown. Other faces, endings or oxygen contents can give very different values."], "substrate": {"formula": "AgInO2", "space_group": "R-3m", "lattice_lengths_A": [3.275, 3.275, 18.912], "face": "(01-12)", "cells_in_the_ending": 1, "outer_planes_before_relaxing": "O, AgIn at 0.6 Å, O at 1.2 Å, O at 2.7 Å", "on_the_relaxed_bare_face": "each element's outermost atom lies at a depth of 0.0 Å for O, 0.6 Å for In and 0.7 Å for Ag", "hse06_gap_eV": 1.62, "r2scan_rvv10_gap_without_spin_orbit_coupling_eV": 0.7, "spin_orbit_coupling_included": true, "bare_ionisation_energy_eV": 6.28, "bare_electron_affinity_eV": 4.66}, "film": {"formula": "Si2CN4", "space_group": "Aea2", "lattice_lengths_A": [5.447, 13.937, 4.835], "face": "(100)", "cells_in_the_ending": 1, "outer_planes_before_relaxing": "SiN, CN₂ at 0.7 Å, SiN at 1.3 Å, SiN at 2.8 Å", "on_the_relaxed_bare_face": "each element's outermost atom lies at a depth of 0.0 Å for N, 0.5 Å for C and 0.5 Å for Si", "note": "The lattice lengths are the unstrained crystal's, and the bare levels the strained film's.", "hse06_gap_eV": 5.77, "r2scan_rvv10_gap_without_spin_orbit_coupling_eV": 4.9, "spin_orbit_coupling_included": false, "bare_ionisation_energy_eV": 7.66, "bare_electron_affinity_eV": 1.89}, "fit": "2 cells of Si₂CN₄(100) on 3 of AgInO₂(01-12), with [01-1] along [20-2-1], in 64.7 Å² and 206 atoms; the film is strained by +0.0% and −4.0% in the plane and +0.9% along its normal", "values": {"valence_offset_eV": -0.57, "conduction_offset_eV": 3.58, "work_of_separation_J_per_m2": 1.32, "shortest_distance_across_A": 1.66, "interface_dipole_eV": 0.81, "alignment": "straddling (type I), with the lower conduction edge in AgInO₂ and the higher valence edge in AgInO₂"}, "standard_errors": {}, "definitions": {"valence_offset_eV": "The film's valence edge less the substrate's.", "conduction_offset_eV": "The film's conduction edge less the substrate's.", "work_of_separation_J_per_m2": "The energy to part the interface into two relaxed slabs, with the film still strained.", "shortest_distance_across_A": "The shortest distance between an atom of the substrate and one of the film.", "interface_dipole_eV": "How far joining raises the film's levels against the substrate's, from where a common vacuum level puts them."}, "search": ["the learned potential PET-MAD, with D3's dispersion, relaxed 32 placings, and has a work of separation of 1.29 J/m² for this one", "AgInO₂ ends, before relaxing and in one cell of its face, in O, AgIn at 0.6 Å, O at 1.2 Å, O at 2.7 Å", "Si₂CN₄ ends, before relaxing and in one cell of its face, in SiN, CN₂ at 0.7 Å, SiN at 1.3 Å, SiN at 2.8 Å"], "other_endings": [], "bonding": "shortest distance across 1.66 Å (Si–O, the film's atom first); contacts within 1.17 times their covalent radii and 0.7 Å of both atoms' shortest: Si–O 1.5 per nm² at 1.66 Å, N–Ag 1.5 per nm² at 2.12 Å, N–In 1.5 per nm² at 2.18 Å, Si–Ag 1.5 per nm² at 2.44 Å", "structure": {"cell_A": [[3.275, 6.582, 0.0], [-6.551, 6.582, 0.0], [0.0, 0.0, 56.0]], "symbols": "O Ag In O O Ag In O O Ag In O O Ag In O O Ag In O O Ag In O O Ag In O O Ag In O O Ag In O O Ag In O O Ag In O O Ag In O O Ag In O O Ag In O O Ag In O O Ag In O O Ag In O O Ag In O O Ag In O O Ag In O O Ag In O O Ag In O O Ag In O O Ag In O O Ag In O O Ag In O O Ag In O N Si N C N Si N N Si N C N Si N N Si N C N Si N N Si N C N Si N N Si N C N Si N N Si N C N Si N N Si N C N Si N N Si N C N Si N N Si N C N Si N N Si N C N Si N N Si N C N Si N N Si N C N Si N N Si N C N Si N N Si N C N Si N", "substrate_atoms": 108, "positions_from_the_learned_potential_A": [[-3.28, 8.63, 6.87], [-3.27, 6.66, 7.57], [-1.64, 9.75, 7.51], [-3.28, 11.18, 7.98], [-1.64, 9.46, 9.64], [-1.64, 7.47, 10.23], [-3.28, 10.78, 10.15], [-4.91, 5.47, 10.76], [-3.28, 10.26, 12.28], [-3.28, 8.27, 12.87], [-4.91, 4.98, 12.87], [-3.28, 12.87, 13.47], [-1.64, 11.08, 14.99], [-1.64, 9.09, 15.59], [-3.28, 12.38, 15.59], [-1.64, 7.1, 16.18], [-3.28, 11.89, 17.71], [-3.28, 9.9, 18.31], [-1.64, 6.61, 18.31], [-3.28, 7.92, 18.9], [-4.91, 6.12, 20.43], [-1.64, 10.72, 21.02], [-3.28, 7.43, 21.02], [-1.64, 8.73, 21.62], [-3.28, 6.94, 23.14], [-3.28, 11.53, 23.74], [-1.64, 8.24, 23.74], [-3.28, 9.55, 24.34], [-1.64, 7.74, 25.85], [-4.96, 5.75, 26.3], [-3.29, 9.02, 26.48], [-1.66, 10.35, 26.89], [-3.2, 8.59, 28.64], [-2.67, 6.95, 29.85], [-1.64, 10.17, 29.03], [-3.3, 11.3, 29.53], [-0.0, 2.05, 6.87], [0.0, 0.08, 7.57], [-4.91, 9.75, 7.51], [-0.0, 4.59, 7.98], [-4.91, 9.46, 9.64], [-4.91, 7.47, 10.23], [0.0, 4.2, 10.15], [1.64, 5.47, 10.76], [0.0, 3.68, 12.28], [0.0, 1.69, 12.87], [1.64, 4.98, 12.87], [0.0, 6.29, 13.47], [1.64, 4.49, 14.99], [-4.91, 9.09, 15.59], [0.0, 5.8, 15.59], [-4.91, 7.1, 16.18], [0.0, 5.31, 17.71], [0.0, 3.32, 18.31], [-4.91, 6.61, 18.31], [0.0, 1.33, 18.9], [1.64, 6.12, 20.43], [1.64, 4.14, 21.02], [0.0, 0.85, 21.02], [-4.91, 8.73, 21.62], [0.0, 0.36, 23.14], [0.0, 4.95, 23.74], [-4.91, 8.24, 23.74], [0.0, 2.96, 24.34], [-4.92, 7.76, 25.86], [1.69, 5.72, 26.42], [0.01, 2.48, 26.46], [1.63, 3.74, 27.09], [-0.07, 2.16, 28.66], [-0.09, 0.1, 28.99], [-4.85, 9.91, 29.27], [0.01, 4.6, 29.95], [-0.0, 8.63, 6.87], [0.0, 6.66, 7.57], [-1.64, 3.17, 7.51], [-3.28, 4.59, 7.98], [-1.64, 2.88, 9.64], [1.64, 7.47, 10.23], [-3.28, 4.2, 10.15], [-1.64, 5.47, 10.76], [-3.28, 3.68, 12.28], [0.0, 8.27, 12.87], [-1.64, 4.98, 12.87], [-3.28, 6.29, 13.47], [-1.64, 4.49, 14.99], [-1.64, 2.51, 15.59], [-3.28, 5.8, 15.59], [1.64, 7.1, 16.18], [-3.28, 5.31, 17.71], [-3.28, 3.32, 18.31], [1.64, 6.61, 18.31], [0.0, 7.92, 18.9], [-1.64, 6.12, 20.43], [-1.64, 4.14, 21.02], [0.0, 7.43, 21.02], [-1.64, 2.15, 21.62], [0.0, 6.94, 23.14], [-3.28, 4.95, 23.74], [-1.64, 1.66, 23.74], [0.0, 9.55, 24.34], [1.65, 7.74, 25.87], [-1.6, 5.76, 26.36], [-0.0, 9.05, 26.43], [-1.62, 3.79, 26.95], [-0.03, 8.66, 28.57], [0.18, 6.55, 28.79], [-1.71, 3.46, 29.06], [-3.25, 4.74, 29.44], [-0.46, 3.84, 49.13], [0.35, 2.56, 48.59], [-0.18, 0.99, 48.55], [2.1, 6.88, 48.62], [1.19, 6.11, 48.7], [-0.08, 5.11, 48.12], [-4.71, 9.39, 47.82], [0.37, 4.65, 46.48], [1.79, 3.72, 46.34], [-3.36, 11.23, 46.16], [0.68, 8.82, 45.86], [-1.77, 3.07, 45.58], [-0.8, 4.42, 45.24], [-4.97, 9.15, 45.08], [-0.05, 4.22, 43.71], [0.86, 2.8, 43.54], [-0.16, 1.53, 43.15], [2.35, 7.19, 43.01], [1.64, 6.22, 42.88], [0.21, 5.4, 42.5], [-4.48, 9.62, 42.34], [0.43, 4.68, 40.95], [1.85, 3.76, 40.79], [-3.27, 11.16, 40.42], [0.71, 8.84, 40.28], [-1.8, 3.17, 40.14], [-0.78, 4.45, 39.75], [-4.97, 9.15, 39.59], [-0.05, 4.22, 38.21], [0.86, 2.8, 38.05], [-0.16, 1.53, 37.65], [2.35, 7.19, 37.52], [1.64, 6.22, 37.38], [0.21, 5.4, 37.01], [-4.48, 9.62, 36.85], [0.39, 4.65, 35.46], [1.76, 3.67, 35.28], [-3.41, 11.08, 34.71], [0.67, 8.7, 34.77], [-1.71, 2.92, 34.8], [-0.84, 4.3, 34.32], [-5.15, 9.0, 34.16], [-0.19, 4.05, 32.72], [0.67, 2.58, 32.58], [-0.4, 1.27, 32.36], [2.0, 7.09, 32.02], [1.15, 6.32, 31.65], [-0.18, 5.27, 31.46], [-4.72, 9.21, 31.33], [-3.73, 7.13, 49.13], [-2.92, 5.85, 48.59], [-3.46, 4.29, 48.55], [-1.18, 10.17, 48.62], [-2.08, 9.4, 48.7], [-3.35, 8.4, 48.12], [-1.44, 6.1, 47.82], [-2.9, 7.94, 46.48], [-1.48, 7.01, 46.34], [-0.09, 7.94, 46.16], [-2.59, 12.11, 45.86], [-5.04, 6.36, 45.58], [-4.07, 7.71, 45.24], [-1.69, 5.86, 45.08], [-3.33, 7.51, 43.71], [-2.41, 6.09, 43.54], [-3.44, 4.82, 43.15], [-0.93, 10.48, 43.01], [-1.63, 9.51, 42.88], [-3.07, 8.69, 42.5], [-1.2, 6.33, 42.34], [-2.84, 7.97, 40.95], [-1.43, 7.05, 40.79], [0.0, 7.87, 40.42], [-2.57, 12.13, 40.28], [-5.08, 6.46, 40.14], [-4.05, 7.74, 39.75], [-1.69, 5.86, 39.59], [-3.33, 7.51, 38.21], [-2.41, 6.09, 38.05], [-3.44, 4.82, 37.65], [-0.93, 10.48, 37.52], [-1.63, 9.51, 37.38], [-3.07, 8.69, 37.01], [-1.2, 6.33, 36.85], [-2.9, 7.93, 35.48], [-1.51, 6.96, 35.29], [-0.18, 7.84, 34.72], [-2.66, 12.01, 34.87], [-5.12, 6.3, 35.02], [-4.23, 7.61, 34.44], [-1.86, 5.65, 34.24], [-3.57, 7.25, 32.89], [-2.68, 5.8, 32.75], [-3.76, 4.44, 32.66], [-1.2, 10.2, 32.19], [-1.87, 9.33, 31.65], [-3.31, 8.43, 31.71], [-1.67, 6.02, 31.46]], "relaxed_positions_A": [[-3.28, 8.63, 6.87], [-3.27, 6.66, 7.57], [-1.64, 9.75, 7.51], [-3.28, 11.18, 7.98], [-1.64, 9.46, 9.64], [-1.64, 7.47, 10.23], [-3.28, 10.78, 10.15], [-4.91, 5.47, 10.76], [-3.28, 10.26, 12.28], [-3.28, 8.27, 12.87], [-4.91, 4.98, 12.87], [-3.28, 12.87, 13.47], [-1.64, 11.08, 14.99], [-1.64, 9.09, 15.59], [-3.28, 12.38, 15.59], [-1.64, 7.1, 16.18], [-3.28, 11.89, 17.71], [-3.28, 9.9, 18.31], [-1.64, 6.61, 18.31], [-3.28, 7.92, 18.9], [-4.91, 6.12, 20.43], [-1.64, 10.72, 21.02], [-3.28, 7.43, 21.02], [-1.64, 8.73, 21.62], [-3.28, 6.94, 23.14], [-3.28, 11.53, 23.74], [-1.64, 8.24, 23.74], [-3.28, 9.55, 24.34], [-1.64, 7.75, 25.85], [-4.96, 5.75, 26.33], [-3.28, 9.03, 26.48], [-1.66, 10.35, 26.91], [-3.21, 8.6, 28.64], [-2.72, 6.92, 29.83], [-1.63, 10.15, 29.06], [-3.29, 11.31, 29.52], [-0.0, 2.05, 6.87], [0.0, 0.08, 7.57], [-4.91, 9.75, 7.51], [0.0, 4.59, 7.98], [-4.91, 9.46, 9.64], [-4.91, 7.47, 10.23], [0.0, 4.2, 10.15], [1.64, 5.47, 10.76], [0.0, 3.68, 12.28], [0.0, 1.69, 12.87], [1.64, 4.98, 12.87], [0.0, 6.29, 13.47], [1.64, 4.49, 14.99], [-4.91, 9.09, 15.59], [0.0, 5.8, 15.59], [-4.91, 7.1, 16.18], [0.0, 5.31, 17.71], [0.0, 3.32, 18.31], [-4.91, 6.61, 18.31], [0.0, 1.33, 18.9], [1.64, 6.12, 20.43], [1.64, 4.14, 21.02], [0.0, 0.85, 21.02], [-4.91, 8.73, 21.62], [0.0, 0.36, 23.14], [0.0, 4.95, 23.74], [-4.91, 8.24, 23.74], [0.0, 2.96, 24.34], [-4.92, 7.77, 25.87], [1.69, 5.73, 26.42], [0.01, 2.48, 26.47], [1.63, 3.75, 27.1], [-0.07, 2.16, 28.66], [-0.08, 0.1, 28.98], [-4.85, 9.93, 29.28], [-0.0, 4.61, 29.95], [-0.0, 8.63, 6.87], [0.0, 6.66, 7.57], [-1.64, 3.17, 7.51], [-3.28, 4.59, 7.98], [-1.64, 2.88, 9.64], [1.64, 7.47, 10.23], [-3.28, 4.2, 10.15], [-1.64, 5.47, 10.76], [-3.28, 3.68, 12.28], [0.0, 8.27, 12.87], [-1.64, 4.98, 12.87], [-3.28, 6.29, 13.47], [-1.64, 4.49, 14.99], [-1.64, 2.51, 15.59], [-3.28, 5.8, 15.59], [1.64, 7.1, 16.18], [-3.28, 5.31, 17.71], [-3.28, 3.32, 18.31], [1.64, 6.61, 18.31], [0.0, 7.92, 18.9], [-1.64, 6.12, 20.43], [-1.64, 4.14, 21.02], [0.0, 7.43, 21.02], [-1.64, 2.15, 21.62], [0.0, 6.94, 23.14], [-3.28, 4.95, 23.74], [-1.64, 1.66, 23.74], [0.0, 9.55, 24.34], [1.65, 7.75, 25.87], [-1.6, 5.76, 26.35], [-0.0, 9.06, 26.44], [-1.61, 3.8, 26.95], [-0.03, 8.66, 28.57], [0.17, 6.55, 28.76], [-1.7, 3.46, 29.06], [-3.25, 4.72, 29.47], [-0.46, 3.85, 49.13], [0.35, 2.57, 48.6], [-0.18, 1.0, 48.55], [2.09, 6.88, 48.62], [1.19, 6.11, 48.7], [-0.08, 5.12, 48.12], [-4.71, 9.39, 47.82], [0.37, 4.65, 46.48], [1.79, 3.72, 46.34], [-3.36, 11.23, 46.16], [0.68, 8.82, 45.86], [-1.77, 3.07, 45.59], [-0.8, 4.43, 45.24], [-4.97, 9.15, 45.08], [-0.06, 4.22, 43.71], [0.86, 2.81, 43.54], [-0.17, 1.53, 43.15], [2.35, 7.2, 43.02], [1.64, 6.23, 42.88], [0.21, 5.41, 42.5], [-4.48, 9.62, 42.35], [0.43, 4.68, 40.96], [1.85, 3.76, 40.8], [-3.28, 11.16, 40.42], [0.71, 8.84, 40.28], [-1.81, 3.18, 40.15], [-0.78, 4.45, 39.76], [-4.97, 9.16, 39.59], [-0.06, 4.22, 38.22], [0.86, 2.81, 38.05], [-0.17, 1.53, 37.66], [2.35, 7.2, 37.52], [1.64, 6.23, 37.39], [0.21, 5.41, 37.01], [-4.48, 9.62, 36.85], [0.39, 4.65, 35.46], [1.77, 3.68, 35.28], [-3.4, 11.08, 34.72], [0.68, 8.69, 34.77], [-1.7, 2.92, 34.8], [-0.84, 4.3, 34.31], [-5.15, 9.02, 34.15], [-0.19, 4.06, 32.71], [0.67, 2.58, 32.57], [-0.4, 1.26, 32.36], [2.0, 7.09, 32.02], [1.13, 6.34, 31.64], [-0.19, 5.28, 31.46], [-4.72, 9.2, 31.32], [-3.73, 7.14, 49.13], [-2.92, 5.86, 48.6], [-3.46, 4.29, 48.55], [-1.18, 10.17, 48.62], [-2.08, 9.41, 48.7], [-3.35, 8.41, 48.12], [-1.44, 6.1, 47.82], [-2.9, 7.95, 46.48], [-1.49, 7.01, 46.34], [-0.09, 7.94, 46.16], [-2.59, 12.11, 45.86], [-5.05, 6.36, 45.59], [-4.07, 7.72, 45.24], [-1.69, 5.86, 45.08], [-3.33, 7.51, 43.71], [-2.42, 6.1, 43.54], [-3.44, 4.82, 43.15], [-0.93, 10.49, 43.02], [-1.64, 9.52, 42.88], [-3.07, 8.7, 42.5], [-1.21, 6.33, 42.35], [-2.84, 7.97, 40.96], [-1.43, 7.05, 40.8], [-0.0, 7.87, 40.42], [-2.57, 12.13, 40.28], [-5.08, 6.47, 40.15], [-4.05, 7.74, 39.76], [-1.7, 5.87, 39.59], [-3.33, 7.51, 38.22], [-2.42, 6.1, 38.05], [-3.44, 4.82, 37.66], [-0.93, 10.49, 37.52], [-1.64, 9.52, 37.39], [-3.07, 8.7, 37.01], [-1.21, 6.33, 36.85], [-2.9, 7.93, 35.48], [-1.51, 6.97, 35.29], [-0.17, 7.83, 34.72], [-2.65, 12.01, 34.87], [-5.12, 6.31, 35.03], [-4.23, 7.62, 34.43], [-1.86, 5.66, 34.24], [-3.57, 7.25, 32.89], [-2.7, 5.8, 32.75], [-3.74, 4.43, 32.65], [-1.19, 10.2, 32.16], [-1.88, 9.35, 31.6], [-3.3, 8.4, 31.67], [-1.68, 6.04, 31.45]], "largest_force_eV_per_A": 0.043}, "run_times": ["structure search with the learned potential PET-MAD and D3 (206 atoms): 731 s on 16 vCPUs (AMD EPYC).", "r²SCAN+rVV10 potentials and edges of a bulk crystal in our DFT code, 2 runs (4 to 14 atoms): 5 to 7 s each on 16 vCPUs (AMD EPYC, Intel Xeon).", "HSE06 band edges of a bulk crystal in our DFT code, 2 runs (4 to 14 atoms): 6 to 16 s each on 16 vCPUs (AMD EPYC).", "r²SCAN+rVV10 relaxation of a slab in our DFT code, 3 runs (98 to 206 atoms): 92 to 310 s each on 16 vCPUs (Intel Xeon).", "r²SCAN+rVV10 single point of a slab in our DFT code, 3 runs (98 to 206 atoms): 70 to 550 s each on 16 vCPUs (Intel Xeon)."]}